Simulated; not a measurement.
{"formula": "Ag3(AsO4)2", "space_group": "P2_1/c", "property": "effective masses", "method": {"name": "r²SCAN without spin–orbit coupling or phonons, as the bare bands' conductivity masses, averaged over each edge's carriers at 300 K", "program": "The DFT code and BoltzTraP2 26.3.1"}, "notes": ["A carrier's mass is the harmonic mean over directions.", "The distance to the next band is the least at one k-point, among the states within 0.1 eV of the edge.", "A density-of-states mass is that of one band with both spins which would hold as many carriers.", "The moments are held in their order, which a real crystal may have lost at 300 K. Another order, even of nearly the same energy, can halve or double a heavy mass.", "Coordinates of k are in the reciprocal axes of the conventional cell.", "The remaining notes are on the crystal's structure and ground state.", "r²SCAN can choose the wrong magnetic order, or give one to a crystal that really has none."], "caution": "Some of these results are doubtful; see the notes after them.", "values": {"electron_mass_mₑ": 3.2, "electron_masses_by_direction_mₑ": {"along b": 2.3, "at 15° from a": 2.5, "at 15° from the normal to the ab plane": 11}, "electron_density_of_states_mass_mₑ": 3.8, "effective_density_of_conduction_states_at_300_K_per_cm3": 1.9e+20, "conduction_bottom_at": "near k = (0.41, 0, −0.13)", "distance_to_the_next_conduction_band_of_its_spin_eV": 0.0, "distance_to_the_conduction_bottom_of_the_other_spin_eV": 0.07, "hole_mass_mₑ": 2.3, "hole_masses_by_direction_mₑ": {"at 12° from [10−1]": 1.4, "at 8° from [101]": 2.3, "along b": 5.3}, "hole_density_of_states_mass_mₑ": 3.5, "effective_density_of_valence_states_at_300_K_per_cm3": 1.7e+20, "valence_top_at": "near k = (0.35, 0, 0.12)", "distance_to_the_next_valence_band_of_its_spin_eV": 0.0, "distance_to_the_valence_top_of_the_other_spin_eV": 0.06}, "structure": {"cell": {"a": 5.847, "b": 11.99, "c": 5.442, "beta": 112.47}, "sites": [["Ag", "2a", 0, 0, 0], ["Ag", "4e", 0.363, 0.1538, 0.7015], ["As", "4e", 0.2492, 0.6215, 0.0967], ["O", "4e", -0.0089, 0.2061, 0.459], ["O", "4e", 0.2142, -0.0015, 0.7566], ["O", "4e", 0.2923, 0.5782, 0.816], ["O", "4e", 0.5194, 0.6781, 0.3054]], "relaxed_in": "r²SCAN", "starting_structure": "a guess, made by putting other elements into another crystal's structure, and relaxing or resizing it with learned potentials"}, "ground_state": {"method": "r²SCAN", "program": "dft", "energy_above_hull_meV_per_atom": 40, "magnetic_order": "ferrimagnetic"}, "notes_on_the_results": {"notes": ["HSE06 puts the valence top near k = (0.48, 0, −0.46), so the holes' masses may differ from these.", "The gap of these bands, 0.44 eV, is well under HSE06's, 1.79, so their edges may be other states than the real ones, or have other shapes.", "The remaining notes are on the crystal's structure and ground state.", "The crystal's relaxation moved far from the starting structure.", "Without a U, the gap in r²SCAN of a compound with moments on an open d shell can be several times too narrow."], "on_the_method": {"known_error": "We have no test on magnets or on bands as narrow as its electrons', whose masses depend strongly on the functional, and whose real carriers often hop as small polarons."}}, "run_times": {"this_property": ["r²SCAN single point with band energies, 7 runs (26 atoms, 126 k-points, spin-polarised): from 26 s (bands at 2 k-points) to 1.9 min (bands at 320 k-points) on 16 vCPUs (AMD EPYC), summing to 8.7 min.", "BoltzTraP2, band interpolation and Boltzmann transport (26 atoms, 14 bands, 616 irreducible k-points): 36 s on 4 vCPUs (AMD EPYC).", "Together these used 2.3 vCPU-hours."]}}